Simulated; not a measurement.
{"property": "segregation of a dopant, solute or vacancy to a planar fault", "host": "CdTe", "host_structure": "zinc-blende", "fault": "coherent twin boundary on (1 1 1)", "guest": "Al on a site of Cd, at a charge of +1", "series": ["Guests on sites of Cd at the coherent twin boundary on (1 1 1) in zinc-blende CdTe"], "definition": "A segregation energy is that of the cell with the guest at a site, less that with it at the reference, 9.0 Å from the fault's middle. A negative one means that the fault binds the guest. The twin is a rotated one, which keeps the crystal's polarity. The cell has a uniform background of opposite charge, and no free carriers. The record is for this charge alone, which needn't be the stable one. The fault is polar: in r²SCAN an electron's potential energy steps by +0.008 eV across it, as the height rises towards the cation face. So a positive guest lies 0.008 eV higher anywhere below the fault, until free carriers screen the step. Its energies are shifted to count from the crystal on the other side, with the repeated cell's own field taken out. Every method takes r²SCAN's step, so they agree more than they otherwise would.", "method": "r²SCAN, with plane waves and PAW, in a fixed periodic cell of 240 sites, in which the faults lie 19 Å apart and the guest 16.1 Å from its images. The learned potential PET-MAD, which knows no charge, relaxed 20 starts, with the guest or its neighbours pushed off each site. r²SCAN relaxed every atom, from each ideal site, shaken and without symmetry. The plane waves faded out smoothly about a cutoff of 390 eV, with Gaussian smearing of 0.01 eV, and energies are taken to zero width. The k-mesh was 2×2×1, shifted off Γ. The DFT code's search for lower electronic states ran on each final structure, and included magnetic ones. HSE06 and PBEsol repeated the main sites as single points on r²SCAN's structures, at 300 and 300 eV. The structures were scaled by 0.990 for PBEsol, which brings the pure host to that functional's own volume. There is no spin–orbit coupling, and no vibration or temperature. Neighbours are listed out to 3.46 Å, or to 1.22 times the nearest one's distance if that is more.", "known_errors": "No segregation energy has been checked against a measurement. Wider or longer cells moved ten guests' energies by 0.003 eV (3%) on average, and at most by 0.019. A search with about three times the starts, and harder shakes, changed one of 32 cases drawn at random by over 0.01 eV: an interstitial H, by 0.08. None of those guests had a lone pair.", "segregation_energy_on_the_site_nearest_the_fault's_middle_eV": {"r2SCAN": 0.013, "HSE06": 0.014, "PBEsol": 0.012}, "agreement": "The methods agree on the sign. They span 0.002, or 15% of their mean size.", "lowest_site_near_the_fault": {"height_ang": 2.37, "segregation_energy_eV": {"r2SCAN": -0.003, "HSE06": -0.003, "PBEsol": -0.005}}, "sites": [{"height_ang": -1.42, "segregation_energy_eV": {"r2SCAN": 0.013, "HSE06": 0.014, "PBEsol": 0.012}, "r2SCAN": {"without_the_guest": {"stacking": "hexagonal", "neighbours_ang": "4 Te at 2.842", "bader_charge_e": 0.62}, "neighbours_ang": "4 Te at 2.668", "move_off_the_site_ang": 0.0, "bader_charge_e": 2.0, "gap_on_a_mesh_that_misses_the_band_edges_eV": 1.62}}, {"height_ang": 2.37, "segregation_energy_eV": {"r2SCAN": -0.003, "HSE06": -0.003, "PBEsol": -0.005}, "r2SCAN": {"without_the_guest": {"stacking": "cubic", "neighbours_ang": "4 Te at 2.840", "bader_charge_e": 0.62}, "neighbours_ang": "1 Te at 2.661, 3 Te at 2.666", "move_off_the_site_ang": 0.0, "bader_charge_e": 2.0, "gap_on_a_mesh_that_misses_the_band_edges_eV": 1.62}}, {"height_ang": -5.21, "segregation_energy_eV": {"r2SCAN": 0.008}, "r2SCAN": {"without_the_guest": {"stacking": "cubic", "neighbours_ang": "4 Te at 2.840", "bader_charge_e": 0.62}, "neighbours_ang": "1 Te at 2.661, 3 Te at 2.667", "move_off_the_site_ang": 0.01, "bader_charge_e": 2.0, "gap_on_a_mesh_that_misses_the_band_edges_eV": 1.61}}, {"height_ang": 6.16, "segregation_energy_eV": {"r2SCAN": 0.0}, "r2SCAN": {"without_the_guest": {"stacking": "cubic", "neighbours_ang": "4 Te at 2.840", "bader_charge_e": 0.62}, "neighbours_ang": "1 Te at 2.662, 3 Te at 2.667", "move_off_the_site_ang": 0.0, "bader_charge_e": 2.0, "gap_on_a_mesh_that_misses_the_band_edges_eV": 1.61}}, {"height_ang": -9.0, "role": "the reference", "stands_at_eV": 0.008, "r2SCAN": {"without_the_guest": {"stacking": "cubic", "neighbours_ang": "4 Te at 2.840", "bader_charge_e": 0.62}, "neighbours_ang": "1 Te at 2.661, 3 Te at 2.667", "move_off_the_site_ang": 0.0, "bader_charge_e": 2.0, "gap_on_a_mesh_that_misses_the_band_edges_eV": 1.61}}], "clean_fault_r2SCAN": {"energy_mJ_per_m2": 4.6, "expansion_along_the_normal_ang": 0.01, "volume_for_each_site_ang3": 35.27}, "perfect_crystal_r2SCAN": {"space_group": "F-43m (216)", "unstrained_cell_to_which_the_indices_refer": {"a_ang": 6.558, "b_ang": 6.558, "c_ang": 6.558, "alpha": 90.0, "beta": 90.0, "gamma": 90.0}, "bulk_modulus_at_fixed_shape_and_sites_GPa": 40, "unstrained_gap_eV": 1.17}, "structures_r2SCAN": {"about": "The atoms are those nearest the guest, in Å from it, with z along the fault's normal.", "cell_ang": [[13.911, -8.031, 0.0], [0.0, 16.063, 0.0], [0.0, 0.0, 37.88]], "at_a_height_of_-1.42_ang": ["Al 0.000 0.000 0.000", "Te 2.176 1.257 -0.893", "Te 0.000 0.000 2.668", "Te -0.001 -2.513 -0.894", "Te -2.177 1.257 -0.892", "Cd 2.347 -3.981 0.022", "Cd 4.622 -0.042 0.022", "Cd 2.275 4.026 0.023", "Cd -2.349 -3.983 0.023", "Cd -2.275 4.026 0.023", "Cd -2.279 1.315 -3.804", "Cd -4.624 -0.043 0.023", "Cd 2.278 1.316 -3.806", "Cd -2.338 1.349 3.758", "Cd -0.001 -2.632 -3.807", "Cd 0.000 -2.700 3.759", "Cd 2.339 1.350 3.759"], "at_the_reference": ["Al 0.000 0.000 0.000", "Te 0.000 0.000 2.661", "Te 2.176 1.257 -0.892", "Te -0.001 -2.514 -0.891", "Te -2.177 1.258 -0.891", "Cd 2.340 -1.351 3.749", "Cd -2.340 -1.351 3.750", "Cd 0.000 2.702 3.750", "Cd 4.622 -0.037 0.019", "Cd 2.344 -3.985 0.019", "Cd 2.279 4.023 0.020", "Cd -0.001 -2.630 -3.804", "Cd -4.624 -0.037 0.019", "Cd -2.278 1.315 -3.802", "Cd 2.278 1.316 -3.805", "Cd -2.345 -3.986 0.019", "Cd -2.280 4.025 0.019"]}, "run_times": ["r²SCAN relaxation of the perfect crystal, in the DFT code (2 atoms): 9 s on 8 vCPUs (AMD EPYC).", "r²SCAN relaxation of a fault, with single points of it and of the perfect crystal, in the DFT code, 2 runs (20 to 36 atoms): 92 to 257 s each on 16 vCPUs (AMD EPYC).", "a search of a guest's sites and forms on the learned potential PET-MAD (240 atoms): 64 s on 16 vCPUs (Intel Xeon).", "r²SCAN runs of the wide cell without a guest, in the DFT code, 2 runs (240 atoms): 144 to 356 s each on 16 vCPUs (AMD EPYC, AMD EPYC 9755).", "r²SCAN relaxation and single point of a guest at one site, in the DFT code, 5 runs (240 atoms): 36 to 38 s each on one H100.", "HSE06 single points on r²SCAN's structures, in the DFT code (240 atoms): 164 s on one H100.", "PBEsol search for the perfect crystal's volume, in the DFT code (2 atoms): 4 s on 8 vCPUs (AMD EPYC).", "PBEsol single points on r²SCAN's structures, in the DFT code, 3 runs (240 atoms): 292 to 540 s each on 16 vCPUs (AMD EPYC, Intel Xeon, Intel Xeon 6975P-C)."]}